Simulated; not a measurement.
{"series": "Bi clusters on bare wurtzite ZnO(10-10)", "what_changes": "the number of atoms", "about": "These values are gathered from the members' own records, and the series may have further members that aren't given here. A pair of members is compared in the methods that have both. The methods disagree on it if two put it in opposite orders, each by more than any stated margin, and it's otherwise too close to tell if one is within that margin. Signs are counted likewise. A percentage is null where the mean size is within the margin. Agreement between methods doesn't show that they're right.", "quantities": [{"quantity": "binding of the last atom, against a lone adatom, in eV", "methods_and_checks": ["Slab DFT in our DFT code, on the lowest flat and heaped clusters that a search with learned potentials and DFT found. Each semilocal method relaxed those, and any hybrid's or VASP's values are single points. A positive binding is a gain. One that breaks or much stretches a bond of the slab counts as reacted, and is used only where no other was found, or where most clusters react. A cluster is heaped if an atom sits on top of others, or stands over 1.2 Å above one and clearly further from the slab, so an upright one counts. Any other is called flat, and can be tilted, puckered or even three-dimensional. Either may be a saddle. This method missed our own marks against measurements. In r²SCAN+rVV10, dimers' binding on metals had a median error of 47% (0.09 eV; always guessing the measured median gives 34%), too strong in 6 of 14, with the right sign in 10 of 11 changes over 0.1 eV. Lone atoms' binding, nearly all on metals, had a median error of 26% (0.53 eV; always guessing the measured median gives 15%), too strong in 21 of 26, with the right sign in 48 of 62 changes over 0.1 eV. Whether the flat cluster of six is the lower gave the observed wetting in 50 of 59 pairs, and wrongly said 'wets' in 9 and 'does not wet' in 0, while guessing that metals alone are wetted gets 50. No nitride, silica or passivated face was among these. The search can miss a form's lowest cluster, and the slab, its mesh or a sheet's cell can be too small. A search of twice the effort from another seed, on 25 random pairs whose surface mostly stays intact, ended over 0.1 eV lower for 8 of 129 structures and as much higher for 1 (by at most 1.2 eV, or 11% of that one's binding against free atoms). It found 6 forms that the first hadn't, and missed 3. With a denser mesh (and a metal one layer thicker) or a wider sheet, the binding per atom of 12 clusters of four against free atoms moved by at most 0.09 eV (2%). Heaped less flat moved by at most 0.11 eV (10% of its mean size), but for one case whose new search missed the lowest heap, by 2.0 eV."], "members": [{"member": "2 atoms", "r²SCAN+rVV10": 1.29, "PBEsol": 1.68, "rev-vdW-DF2": 1.45, "HSE06+D3(BJ)": 1.39}, {"member": "3 atoms", "r²SCAN+rVV10": 0.95, "PBEsol": 1.06, "rev-vdW-DF2": 0.91}, {"member": "4 atoms", "r²SCAN+rVV10": 1.36, "PBEsol": 1.73, "rev-vdW-DF2": 1.38}], "agreement": {"margin": 0.05, "all methods": {"on_each_member's_sign": {"agree": 3, "disagree": 0}, "on_each_pair's_order": {"agree": 2, "disagree": 1}}, "PBEsol against r²SCAN+rVV10": {"on_each_member's_sign": {"agree": 3, "disagree": 0}, "on_each_pair's_order": {"agree": 2, "disagree": 0, "too_close_to_tell": 1}, "mean_difference": 0.29, "mean_absolute_difference_as_percent_of_the_mean_size": 24.2, "mean_absolute_difference_in_changes_between_members_as_percent_of_their_mean_size": 68.3}, "rev-vdW-DF2 against r²SCAN+rVV10": {"on_each_member's_sign": {"agree": 3, "disagree": 0}, "on_each_pair's_order": {"agree": 2, "disagree": 1}, "mean_difference": 0.0467, "mean_absolute_difference_as_percent_of_the_mean_size": 6.1, "mean_absolute_difference_in_changes_between_members_as_percent_of_their_mean_size": 48.8}}}, {"quantity": "heaped less flat, for the whole cluster (positive if flat is lower), in eV", "methods_and_checks": ["Slab DFT in our DFT code, on the lowest flat and heaped clusters that a search with learned potentials and DFT found. Each semilocal method relaxed those, and any hybrid's or VASP's values are single points. A positive binding is a gain. One that breaks or much stretches a bond of the slab counts as reacted, and is used only where no other was found, or where most clusters react. A cluster is heaped if an atom sits on top of others, or stands over 1.2 Å above one and clearly further from the slab, so an upright one counts. Any other is called flat, and can be tilted, puckered or even three-dimensional. Either may be a saddle. This method missed our own marks against measurements. In r²SCAN+rVV10, dimers' binding on metals had a median error of 47% (0.09 eV; always guessing the measured median gives 34%), too strong in 6 of 14, with the right sign in 10 of 11 changes over 0.1 eV. Lone atoms' binding, nearly all on metals, had a median error of 26% (0.53 eV; always guessing the measured median gives 15%), too strong in 21 of 26, with the right sign in 48 of 62 changes over 0.1 eV. Whether the flat cluster of six is the lower gave the observed wetting in 50 of 59 pairs, and wrongly said 'wets' in 9 and 'does not wet' in 0, while guessing that metals alone are wetted gets 50. No nitride, silica or passivated face was among these. The search can miss a form's lowest cluster, and the slab, its mesh or a sheet's cell can be too small. A search of twice the effort from another seed, on 25 random pairs whose surface mostly stays intact, ended over 0.1 eV lower for 8 of 129 structures and as much higher for 1 (by at most 1.2 eV, or 11% of that one's binding against free atoms). It found 6 forms that the first hadn't, and missed 3. With a denser mesh (and a metal one layer thicker) or a wider sheet, the binding per atom of 12 clusters of four against free atoms moved by at most 0.09 eV (2%). Heaped less flat moved by at most 0.11 eV (10% of its mean size), but for one case whose new search missed the lowest heap, by 2.0 eV."], "members": [{"member": "3 atoms", "r²SCAN+rVV10": 0.9, "PBEsol": 0.95, "rev-vdW-DF2": 0.94}, {"member": "4 atoms", "r²SCAN+rVV10": 0.15, "PBEsol": -0.07, "rev-vdW-DF2": 0.13, "HSE06+D3(BJ)": 0.22}], "agreement": {"margin": 0.05, "all methods": {"on_each_member's_sign": {"agree": 1, "disagree": 1}, "on_each_pair's_order": {"agree": 1, "disagree": 0}}, "PBEsol against r²SCAN+rVV10": {"on_each_member's_sign": {"agree": 1, "disagree": 1}, "on_each_pair's_order": {"agree": 1, "disagree": 0}, "mean_difference": -0.085, "mean_absolute_difference_as_percent_of_the_mean_size": 25.7, "mean_absolute_difference_in_changes_between_members_as_percent_of_their_mean_size": 36.0}, "rev-vdW-DF2 against r²SCAN+rVV10": {"on_each_member's_sign": {"agree": 2, "disagree": 0}, "on_each_pair's_order": {"agree": 1, "disagree": 0}, "mean_difference": 0.01, "mean_absolute_difference_as_percent_of_the_mean_size": 5.7, "mean_absolute_difference_in_changes_between_members_as_percent_of_their_mean_size": 8.0}}}]}